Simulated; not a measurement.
{"material": "One layer of GaSe-type AlSe on one polar layer of α-In₂Se₃-type Ga₂Se₃, in both of its polarities", "series": ["One layer of a semiconductor on one of α-In₂Se₃-type Ga₂Se₃: the semiconductor, and with it the polar layer's strain changes", "One layer of GaSe-type AlSe on one polar layer: the polar layer, and with it that layer's strain changes"], "method": "Plane-wave PAW DFT in VASP, with static nuclei and a dipole correction, for a free-standing stack. It's relaxed in r²SCAN+rVV10 at 480 eV and 12×12 k-points, and again in each of rev-vdW-DF2 and optB86b-vdW, on that method's own lattice. The cell has 1×1 of the semiconductor, on its own lattice, over 1×1 of the polar layer, which is strained to fit it. Their lattices are 0° apart. HSE06-D3(BJ) gives single points on the r²SCAN+rVV10 structures, at 350 eV and 9×9 k-points. Levels are generalised Kohn–Sham ones, on the mesh and the lines of symmetry, or for HSE06 on its mesh and at the main method's edges and valleys. Spin–orbit coupling is left out unless it's named, and starts with spin were tried in r²SCAN+rVV10. Each layer's type of structure is assumed, and it may never have been made in that form. In each polarity, every registry in which the layers share a threefold axis was roughly relaxed in rev-vdW-DF2, with the semiconductor as it is and turned by 60°, and all methods take the lowest. No lower symmetry was tried. The FFT grids are set by hand, so that compared runs share them, and VASP warns wherever one is under its accurate size.", "definitions": "The binding energy is against the layers alone on the same lattice, per area of one interface, and a spacing is between the facing planes of atoms. The potential's step is the electrostatic potential in the vacuum above less that below, and so is positive where the dipole points up. An electron's vacuum level is that much higher below than above. The polarisation is the dipole per area, which is ε₀ times the step. The moved electrons are those that cross the middle of a gap as the layers are put together. A layer's edge is its highest filled or lowest empty state that lies mostly on its atoms, and is null if under 70% of that state does, if it may be a nearly free state, if the filled and empty bands cross, or if none was among the calculated bands.", "known_errors": ["These junctions weren't checked against measurements. The polar layer's strain moves its band edges, and a real junction would have a moiré in its place.", "These methods' gaps, HSE06's included, are usually under a free layer's quasiparticle gap, so they can close the gap, and move charge across it, where a real junction wouldn't."], "layers_from_the_bottom": [{"layer": "α-In₂Se₃-type Ga₂Se₃", "structure": "of α-In₂Se₃'s type", "r²SCAN+rVV10": {"own_lattice_constant_A": 3.776, "strain_percent": -0.93, "size_of_its_own_step_V": 1.31}}, {"layer": "GaSe-type AlSe", "structure": "of GaSe's type", "r²SCAN+rVV10": {"own_lattice_constant_A": 3.741, "strain_percent": 0.0, "size_of_its_own_step_V": 0.0}}], "polarities": {"its dipole towards the semiconductor, which lies on its fourfold side": {"binding_energy_meV_per_A2": {"r²SCAN+rVV10": 14.96}, "spacing_A": {"r²SCAN+rVV10": 3.35, "rev-vdW-DF2": 3.24, "optB86b-vdW": 3.25}, "potential's_step_V": {"r²SCAN+rVV10": 1.327, "rev-vdW-DF2": 1.158, "optB86b-vdW": 1.169, "HSE06-D3(BJ)": 1.366}, "electrons_moved_up_to_the_semiconductor_1e12_per_cm2": {"r²SCAN+rVV10": [-0.67]}, "gap_eV": {"r²SCAN+rVV10": 1.112, "rev-vdW-DF2": 0.779, "rev-vdW-DF2 with spin–orbit coupling": 0.771, "optB86b-vdW": 0.785, "HSE06": 1.45}, "valence_and_conduction_edges_against_the_vacuum_above_eV": {"r²SCAN+rVV10": [-4.963, -3.852], "rev-vdW-DF2": [-4.906, -4.127], "rev-vdW-DF2 with spin–orbit coupling": [-4.898, -4.127], "optB86b-vdW": [-4.86, -4.075], "HSE06": [-5.182, -3.731]}, "their_places": {"r²SCAN+rVV10": ["0.28 of the way from Γ to M, with 100% and 0% on the layers from the bottom", "M, with 24% and 76% on the layers from the bottom"], "rev-vdW-DF2 with spin–orbit coupling": ["0.28 of the way from Γ to M, with 100% and 0% on the layers from the bottom", "M, with 42% and 58% on the layers from the bottom"], "HSE06": ["0.28 of the way from Γ to M, with 100% and 0% on the layers from the bottom", "M, with 17% and 83% on the layers from the bottom"]}, "alignment": {"r²SCAN+rVV10": "staggered, with the valence edge on the polar layer and the conduction edge on the semiconductor", "rev-vdW-DF2": "mixed, with the valence edge on the polar layer and the conduction edge on both", "rev-vdW-DF2 with spin–orbit coupling": "mixed, with the valence edge on the polar layer and the conduction edge on both", "optB86b-vdW": "mixed, with the valence edge on the polar layer and the conduction edge on both", "HSE06": "staggered, with the valence edge on the polar layer and the conduction edge on the semiconductor"}, "semiconductor's_valence_and_conduction_edges_over_the_polar_layer's_eV": {"r²SCAN+rVV10": [null, -0.346], "rev-vdW-DF2": [null, null], "rev-vdW-DF2 with spin–orbit coupling": [null, null], "optB86b-vdW": [null, null], "HSE06": [null, -0.455]}, "semiconductor's_edges_against_the_vacuum_below_the_polar_layer_eV": {"r²SCAN+rVV10": [null, -5.179], "rev-vdW-DF2": [null, null], "rev-vdW-DF2 with spin–orbit coupling": [null, null], "optB86b-vdW": [null, null], "HSE06": [null, -5.098]}}, "its dipole away from the semiconductor, which lies on its sixfold side": {"binding_energy_meV_per_A2": {"r²SCAN+rVV10": 15.53}, "spacing_A": {"r²SCAN+rVV10": 3.29, "rev-vdW-DF2": 3.17, "optB86b-vdW": 3.18}, "potential's_step_V": {"r²SCAN+rVV10": -1.211, "rev-vdW-DF2": -1.0, "optB86b-vdW": -1.019, "HSE06-D3(BJ)": -1.292}, "electrons_moved_up_to_the_semiconductor_1e12_per_cm2": {"r²SCAN+rVV10": [-2.21]}, "gap_eV": {"r²SCAN+rVV10": 1.18, "rev-vdW-DF2": 0.95, "rev-vdW-DF2 with spin–orbit coupling": 0.922, "optB86b-vdW": 0.975, "HSE06": 1.631}, "valence_and_conduction_edges_against_the_vacuum_above_eV": {"r²SCAN+rVV10": [-5.956, -4.775], "rev-vdW-DF2": [-5.882, -4.933], "rev-vdW-DF2 with spin–orbit coupling": [-5.856, -4.934], "optB86b-vdW": [-5.858, -4.883], "HSE06": [-6.242, -4.61]}, "their_places": {"r²SCAN+rVV10": ["0.29 of the way from Γ to K, with 15% and 85% on the layers from the bottom", "M, with 98% and 2% on the layers from the bottom"], "rev-vdW-DF2 with spin–orbit coupling": ["0.25 of the way from Γ to K, with 34% and 66% on the layers from the bottom", "0.96 of the way from Γ to M, with 97% and 3% on the layers from the bottom"], "HSE06": ["0.29 of the way from Γ to K, with 15% and 85% on the layers from the bottom", "M, with 98% and 2% on the layers from the bottom"]}, "alignment": {"r²SCAN+rVV10": "staggered, with the valence edge on the semiconductor and the conduction edge on the polar layer", "rev-vdW-DF2": "staggered, with the valence edge on the semiconductor and the conduction edge on the polar layer", "rev-vdW-DF2 with spin–orbit coupling": "mixed, with the valence edge on both and the conduction edge on the polar layer", "optB86b-vdW": "staggered, with the valence edge on the semiconductor and the conduction edge on the polar layer", "HSE06": "staggered, with the valence edge on the semiconductor and the conduction edge on the polar layer"}, "semiconductor's_valence_and_conduction_edges_over_the_polar_layer's_eV": {"r²SCAN+rVV10": [0.253, 1.001], "rev-vdW-DF2": [0.068, 0.946], "rev-vdW-DF2 with spin–orbit coupling": [null, 0.948], "optB86b-vdW": [0.064, 0.939], "HSE06": [0.257, 0.946]}, "semiconductor's_edges_against_the_vacuum_below_the_polar_layer_eV": {"r²SCAN+rVV10": [-4.745, -2.564], "rev-vdW-DF2": [-4.883, -2.987], "rev-vdW-DF2 with spin–orbit coupling": [null, -2.992], "optB86b-vdW": [-4.839, -2.925], "HSE06": [-4.95, -2.372]}}}, "changes_as_the_dipole_turns_towards_the_semiconductor": {"energy_meV_per_A2": {"r²SCAN+rVV10": 0.58, "rev-vdW-DF2": 0.92, "optB86b-vdW": 0.79, "HSE06-D3(BJ)": 1.1}, "methods_agree_on_the_lower_polarity": "yes", "potential's_step_V": {"r²SCAN+rVV10": 2.538, "rev-vdW-DF2": 2.158, "optB86b-vdW": 2.188, "HSE06-D3(BJ)": 2.658}, "mean_electrostatic_potential_at_the_semiconductor's_atoms_over_the_polar_layer's_V": {"r²SCAN+rVV10": 1.239, "rev-vdW-DF2": 1.037, "rev-vdW-DF2 with spin–orbit coupling": 1.032, "optB86b-vdW": 1.054, "HSE06": 1.309}, "semiconductor's_conduction_edge_over_the_polar_layer's_eV": {"r²SCAN+rVV10": -1.347, "HSE06": -1.401, "methods_agree_on_the_sign": "yes"}}, "r²SCAN+rVV10_structure_with_the_dipole_towards_the_semiconductor": {"cell_A": [[3.24, -1.8706, 0.0], [3.24, 1.8706, 0.0], [0.0, 0.0, 29.0]], "fractional_positions": {"Se": "0.3333 0.3333 0.2499; 0.6667 0.6667 0.3482; 0.3333 0.3333 0.4679; 0.0000 0.0000 0.5833; 0.0000 0.0000 0.7512", "Ga": "0.0000 0.0000 0.2928; 0.6667 0.6667 0.4283", "Al": "0.3333 0.3333 0.6228; 0.3333 0.3333 0.7117"}}, "run_times": ["r²SCAN+rVV10 relaxation in VASP, 5 runs (4 to 5 atoms): 123 to 775 s each on 8 vCPUs (AMD EPYC, Intel Xeon).", "rev-vdW-DF2 relaxation in VASP, 17 runs (4 to 9 atoms): 98 to 436 s each on 8 vCPUs (AMD EPYC, Intel Xeon).", "r²SCAN+rVV10 relaxation in VASP, 2 runs (9 atoms): 335 to 571 s each on 16 vCPUs (AMD EPYC).", "r²SCAN+rVV10 single point and bands in VASP, 2 runs (9 atoms): 145 to 207 s each on 32 vCPUs (AMD EPYC).", "r²SCAN+rVV10 single points in VASP (4 atoms): 518 s on 8 vCPUs (Intel Xeon).", "rev-vdW-DF2 single point and bands in VASP, 2 runs (9 atoms): 124 to 158 s each on 16 vCPUs (AMD EPYC).", "rev-vdW-DF2 single point and bands with spin–orbit coupling in VASP, 2 runs (9 atoms): 248 to 313 s each on 32 vCPUs (AMD EPYC, Intel Xeon).", "rev-vdW-DF2 single points in VASP (4 atoms): 103 s on 8 vCPUs (AMD EPYC).", "optB86b-vdW relaxation in VASP, 5 runs (4 to 9 atoms): 89 to 328 s each on 8 vCPUs (AMD EPYC, Intel Xeon).", "optB86b-vdW single point and bands in VASP, 2 runs (9 atoms): 132 to 156 s each on 16 vCPUs (AMD EPYC).", "optB86b-vdW single points in VASP (4 atoms): 148 s on 8 vCPUs (AMD EPYC).", "r²SCAN+rVV10 single points with spin in VASP, 2 runs (9 atoms): 587 to 737 s each on 16 vCPUs (AMD EPYC).", "r²SCAN+rVV10 single points of the layers, together and alone, in VASP, 2 runs (9 atoms): 203 to 346 s each on 16 vCPUs (AMD EPYC).", "HSE06-D3(BJ) single point in VASP, 2 runs (9 atoms): 860 to 970 s each on 32 vCPUs (AMD EPYC)."]}